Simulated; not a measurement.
{"film": "amorphous In–Ga–Zn oxide (In:Ga:Zn = 1:4:1)", "defect": "one added F", "series": "Added F atoms in amorphous In–Ga–Zn oxide (In:Ga:Zn = 1:4:1), from site to site", "method": "Plane-wave PAW DFT in our DFT code, at the one k-point (¼, ¼, ¼) and at the film's own fixed lattice. r²SCAN found the structures, with the middle of a smooth cutoff at 330 eV in the searches and then at 540 eV. HSE06, DD-PBE0 and HISS are single points at those structures, at 510 eV. DD-PBE0 has 1/ε∞ = 0.294 of exact exchange, by the film's calculated ε∞, and HISS is a double range-separated hybrid. An even number of electrons was relaxed without spin, and then tested for a lower magnetic state in r²SCAN, but not in the hybrids. \"HSE06, relaxed\" is no single point, but has each structure converged again in HSE06. At each charge DFT relaxed starting structures about the site. Where a first round of those gave a form of the wanted sort, with an even number of electrons, a learned potential proposed more. The lowest form of that sort was taken, which needn't be the lowest in the cell. Where hops were searched, it then settled, step by step, into any lower minimum that it reaches with its charge kept, either over less than 0.2 eV or, if that minimum is no hop away, by a way no higher than its lowest hop. The film wasn't annealed about it. Only the ion F⁻ was searched, between the film's atoms or in the place of an O that it pushes out. The first starts lay within about 3.5 Å of the chosen O, and were followed wherever they relaxed to. A hop moves the defect by over 1.5 Å, or changes which anions are bonded to each other. It keeps its charge all the way, and in r²SCAN has a barrier back of at least 0.15 eV. Ways on which the charge leaves for a band weren't aimed at, and don't count. A move of under 2.5 Å counts only if the ion both loses a metal and gains one. Changing places with an O was hardly searched. A hop may only cross the void that it's in, and leaving that can take several times as much, so the lowest doesn't show how mobile it is. A hop's barrier is r²SCAN's highest saddle over the start, with no zero-point energy or correction for images. Where it has several, those within 0.1 eV of that one were tested too, and some lower ones, as where its prefactor is large. Its rate adds the waiting time over any of them that lengthens the wait by a quarter or more in some method. An untested one may still be the slowest. A rate is along that one way, and counts no time in any minimum but the start. A hop's end may fall further. A single hop may be undone, so these aren't the activation energies of diffusion. Climbing-image nudged elastic bands (NEBs) ran towards the likeliest neighbouring minima. A saddle was sought at each hump, and any that converged was relaxed down both sides, until saddles, or NEBs with no hump, joined the two ends, or a few rounds had run. The lowest hops found are given, with each sort of end in turn. Rates are from harmonic transition-state theory with quantum modes and no thermal expansion, times Skodje and Truhlar's tunnelling factor for a parabolic barrier. A prefactor is one saddle's rate divided by exp(−barrier/kT), so it includes the zero-point energy, which the barrier leaves out. Every method's rate has r²SCAN's prefactor, in which any other mode within 15 cm⁻¹ of zero counts as 15. The modes are the whole cell's, at the lower cutoff. Structures and charges are r²SCAN's. A way that was still unjoined after a few rounds of NEBs was dropped, unless those put it under every joined hop, in which case more were run. In, Ga and Zn count as bonded to O, F or N within 2.65, 2.35 and 2.5 Å, and to Cl within 0.35 more. Two anions are bonded within 2.1 Å, or 2.3 with Cl. A metal's count of O leaves out an added O₂. Its bond to O is broken or made if it passes that length by 0.15 Å on both sides.", "film's_making": "The film is modelled by 8 cubic, periodic and stoichiometric cells of 174 atoms, with no surface and no hydrogen of their own. A learned potential cooled each from a melt, at 10 K/ps from 1,900 to 700 K, at no pressure. r²SCAN relaxed the cells to zero pressure, though a cube keeps a shear stress of about 1 GPa, and aged them: it put a vacancy (neutral, and +2) or a proton at each O, or a hydride beside each metal atom, relaxed, undid that and relaxed again, and kept any form that was over 0.04 eV lower with no O–O or metal–metal bond. A wider search can still find lower ones. A sputtered or ALD film isn't made so, and its structure may differ.", "known_errors": "At 14 sites of seven such defects in two compositions, r²SCAN's search was repeated with about twice the starts and paths. Two, of F and Cl in an O's place, found lower starts and hadn't ended. Of the others' 14 lowest barriers, eight stayed within 0.05 eV, and six fell, by 3 to 23%, so a lower hop is often missed. Converged again in cells four times as large, in r²SCAN at the lower cutoff, 13 barriers moved by 0.06 eV (root mean square; 4% of their mean), and one of them by about 20%. Another, which moves 26 atoms, didn't converge there. At the same structures, 94 r²SCAN barriers, none of them O₂'s, differed in VASP by 0.05 eV (root mean square; 4% of their mean), and the oxide ion's by 9%. Against the RPA at the same structures, 131 barriers of F, Cl, N₂ and the oxide ion differed by 8% in r²SCAN, 4% in HSE06, 5% in DD-PBE0 and 14% in HISS (root mean squares, over their mean of 1.3 eV). These defects' prefactors weren't tested, and nor was the harmonic approximation.", "lab_check": "We know of no measured barrier or rate that is surely this defect's, so these values are unchecked.", "cell": {"atoms": "In12 Ga48 Zn12 O102", "side_Å": 12.87, "film's_density_g/cm³": 5.53}, "site": "cell 4, site 108, an O that was chosen at random, apart from its cell's others", "charges": [{"charge": "−1", "start": {"it_is": "a fluoride ion", "its_anions": [{"atom": "F", "its_metals_(and_how_many_O_each_has)": "Ga at 1.90 Å (5 O), Zn at 2.01 Å (4 O)", "Bader_charge_e": -0.8}]}, "search": "21 relaxations at neighbouring places, 33 NEBs and 20 saddles, some of which may be the same", "hops": [{"hop": "F moves to another place", "its_move_Å": 4.31, "its_metals": {"kept": "none", "lost": "GaZn", "gained": "InGa"}, "saddles_on_the_way": 1, "film's_change": {"furthest_move": "F by 4.31 Å", "move_over_0.5_Å": "1 F, 5 O, 2 Zn and 1 In", "bonds_broken": "2 In–O and 2 Zn–O", "bonds_made": "1 In–O, 2 Ga–O and 1 Zn–O"}, "saddle": {"its_unstable_mode_moves_most": "F", "its_anions": [{"atom": "F", "its_metals_(and_how_many_O_each_has)": "Zn at 2.19 Å (4 O), In at 2.25 Å (5 O), In at 2.36 Å (5 O)", "Bader_charge_e": -0.81}], "atoms_within_3.5_Å_of_the_moving_F_xyz": "F 0.00 0.00 0.00; Zn -2.16 0.22 0.32; In 1.35 1.80 -0.04; In 1.83 -1.44 -0.42; O -1.23 1.86 0.99; O 1.81 0.20 -1.68; O 0.55 -2.20 1.24; O -2.12 -1.59 -0.32; Ga 0.19 0.48 -2.68; O 2.77 0.11 0.82; O 0.40 2.30 -1.94; O 1.28 1.76 2.12; In -0.58 0.88 2.85; Ga -1.10 -2.76 0.68; O -0.54 -1.26 -2.87; O -2.49 0.05 2.40", "imaginary_wavenumber_cm⁻¹": 58}, "end": {"it_is": "a fluoride ion", "its_anions": [{"atom": "F", "its_metals_(and_how_many_O_each_has)": "Ga at 2.00 Å (5 O), In at 2.07 Å (5 O)", "Bader_charge_e": -0.79}]}, "end_over_the_start_eV": {"r²SCAN": 0.6, "HSE06": 0.69, "DD-PBE0": 0.72, "HISS": 0.75, "HSE06, relaxed": 0.68}, "barrier_eV": {"r²SCAN": 1.45, "HSE06": 1.55, "DD-PBE0": 1.6, "HISS": 1.72, "HSE06, relaxed": 1.54}, "barrier's_range_across_methods": {"eV": 0.27, "percent_of_their_mean": 17}, "zero-point_change_eV": -0.05, "rates": {"100 °C": {"prefactor_THz": 51.0, "log10_of_the_rate_per_second": {"r²SCAN": -5.8, "HSE06": -7.3, "DD-PBE0": -7.8, "HISS": -9.5, "HSE06, relaxed": -7.1}, "range_in_decades": 3.7}, "250 °C": {"prefactor_THz": 44.0, "log10_of_the_rate_per_second": {"r²SCAN": -0.3, "HSE06": -1.3, "DD-PBE0": -1.7, "HISS": -2.9, "HSE06, relaxed": -1.2}, "range_in_decades": 2.6}, "400 °C": {"prefactor_THz": 42.0, "log10_of_the_rate_per_second": {"r²SCAN": 2.8, "HSE06": 2.0, "DD-PBE0": 1.7, "HISS": 0.8, "HSE06, relaxed": 2.1}, "range_in_decades": 2.0}}}, {"hop": "F moves to another place", "its_move_Å": 4.61, "its_metals": {"kept": "none", "lost": "GaZn", "gained": "InGa"}, "saddles_on_the_way": 2, "film's_change": {"furthest_move": "F by 4.61 Å", "move_over_0.5_Å": "1 F, 5 O, 1 Ga and 1 Zn", "bonds_broken": "2 In–O, 2 Ga–O and 1 Zn–O", "bonds_made": "2 Ga–O and 1 Zn–O"}, "saddle": {"its_unstable_mode_moves_most": "F", "its_anions": [{"atom": "F", "its_metals_(and_how_many_O_each_has)": "Ga at 1.92 Å (4 O), Ga at 2.00 Å (4 O), Ga at 2.18 Å (4 O)", "Bader_charge_e": -0.82}], "atoms_within_3.5_Å_of_the_moving_F_xyz": "F 0.00 0.00 0.00; Ga -1.45 -1.00 -0.76; Ga 1.25 0.65 1.42; Ga -0.68 2.01 -0.53; O 1.12 1.94 0.00; O -0.95 -2.01 0.78; O -1.98 0.80 -1.19; O -0.21 -1.71 -1.97; O 2.15 -0.94 1.27; O -0.30 0.57 2.60; Zn 0.99 -2.48 0.78; O 0.81 0.99 -2.75; Zn -0.68 -1.40 2.69; In 2.58 1.35 -1.60; O -1.44 2.96 0.90; O -3.22 -0.38 1.23", "imaginary_wavenumber_cm⁻¹": 73}, "end": {"it_is": "a fluoride ion", "its_anions": [{"atom": "F", "its_metals_(and_how_many_O_each_has)": "Ga at 2.00 Å (4 O), In at 2.06 Å (4 O)", "Bader_charge_e": -0.8}]}, "end_over_the_start_eV": {"r²SCAN": 1.39, "HSE06": 1.4, "DD-PBE0": 1.43, "HISS": 1.49, "HSE06, relaxed": 1.4}, "barrier_eV": {"r²SCAN": 1.97, "HSE06": 2.08, "DD-PBE0": 2.15, "HISS": 2.39, "HSE06, relaxed": 2.07}, "barrier's_range_across_methods": {"eV": 0.42, "percent_of_their_mean": 20}, "zero-point_change_eV": -0.06, "rates": {"100 °C": {"prefactor_THz": 91.0, "log10_of_the_rate_per_second": {"r²SCAN": -12.7, "HSE06": -14.2, "DD-PBE0": -15.0, "HISS": -18.3, "HSE06, relaxed": -14.0}, "range_in_decades": 5.6}, "250 °C": {"prefactor_THz": 70.0, "log10_of_the_rate_per_second": {"r²SCAN": -5.1, "HSE06": -6.2, "DD-PBE0": -6.8, "HISS": -9.2, "HSE06, relaxed": -6.1}, "range_in_decades": 4.0}, "400 °C": {"prefactor_THz": 63.0, "log10_of_the_rate_per_second": {"r²SCAN": -1.0, "HSE06": -1.8, "DD-PBE0": -2.3, "HISS": -4.1, "HSE06, relaxed": -1.7}, "range_in_decades": 3.1}}}], "barriers_of_the_other_hops_that_were_found,_in_r²SCAN_at_the_lower_cutoff_eV": [1.98, 2.19, 2.31, 2.38]}], "note_on_the_runs": "A run of rough relaxations has up to four, with the time of all and the steps of the longest.", "run_times": ["rough r²SCAN relaxations of a search, in our DFT code, 6 runs (175 atoms): 244 to 1,344 s each on 4 vCPUs (AMD EPYC, Intel Xeon).", "rough r²SCAN bands, with their saddles and descents, in our DFT code, 33 runs (175 atoms): 185 to 4,372 s each on 4 vCPUs (AMD EPYC, AMD EPYC 9755, Intel Xeon).", "r²SCAN saddle search and single point, in our DFT code, 2 runs (175 atoms): 312 to 336 s each on 8 vCPUs (AMD EPYC 9755).", "single points in HSE06, DD-PBE0, HISS, with the search for lower states, in our DFT code, 4 runs (175 atoms): 44 to 48 s each on one H100.", "HSE06 saddle search and single point, in our DFT code, 2 runs (175 atoms): 33 to 35 s each on one H100.", "r²SCAN relaxation and single point, in our DFT code, 2 runs (175 atoms): 239 to 240 s each on 8 vCPUs (AMD EPYC 9755).", "HSE06 relaxation and single point, in our DFT code, 2 runs (175 atoms): 23 to 24 s each on one H100.", "the whole cell's rough r²SCAN force constants, by finite differences, in our DFT code, 3 runs (175 atoms): 226 to 247 s each on one H100."]}